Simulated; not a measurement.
{"series": "Interstitials at the intrinsic stacking fault on (1 1 1) in zinc-blende InSb", "what_changes": "the guest", "about": "These values are gathered from the members' own records, and the series may have further members that aren't given here. A pair of members is compared in the methods that have both. The methods disagree on it if two put it in opposite orders, each by more than any stated margin, and it's otherwise too close to tell if one is within that margin. Signs are counted likewise. A percentage is null where the mean size is within the margin. Agreement between methods doesn't show that they're right.", "quantities": [{"quantity": "the segregation energy on the lowest site found in the fault's own layers, in eV", "methods_and_checks": [{"for": ["interstitial He, neutral"], "about": "Each energy is against a site far from the fault, and is negative where the fault binds the guest. r²SCAN relaxed a member in VASP 6.6.1, with plane waves and PAW, and any other functional is a single point on that structure, scaled to its own volume but for HSE06, which had one k-point and adds r²SCAN's change from that to its mesh. No segregation energy has been checked against a measurement. Any checks and tests that are quoted were made in another program, our DFT code, on like cells. On 33 cases in semiconductors, the two programs' segregation energies differed on average by 0.005 eV (2%) in r²SCAN and 0.004 (2%) in HSE06, and at most by 0.04 of 1.5 eV."}, {"for": ["interstitial Li, at a charge of +1", "interstitial Na, at a charge of +1", "interstitial Cu, at a charge of +1"], "about": "Each energy is against a site far from the fault, and is negative where the fault binds the guest. The fault is polar: in r²SCAN an electron's potential energy steps by +0.004 eV across it, as the height rises towards the cation face. So a positive guest lies 0.004 eV higher anywhere below the fault, until free carriers screen the step. Its energies are shifted to count from the crystal on the other side, with the repeated cell's own field taken out. Every method takes r²SCAN's step, so they agree more than they otherwise would. r²SCAN relaxed a member in VASP 6.6.1, with plane waves and PAW, and any other functional is a single point on that structure, scaled to its own volume but for HSE06, which had one k-point and adds r²SCAN's change from that to its mesh. No segregation energy has been checked against a measurement. Any checks and tests that are quoted were made in another program, our DFT code, on like cells. On 33 cases in semiconductors, the two programs' segregation energies differed on average by 0.005 eV (2%) in r²SCAN and 0.004 (2%) in HSE06, and at most by 0.04 of 1.5 eV."}], "members": [{"member": "interstitial He, neutral", "r2SCAN": -0.106, "HSE06": -0.1, "PBEsol": -0.101}, {"member": "interstitial Li, at a charge of +1", "r2SCAN": 0.091, "HSE06": 0.094, "PBEsol": 0.057}, {"member": "interstitial Na, at a charge of +1", "r2SCAN": -0.217, "HSE06": -0.215, "PBEsol": -0.216}, {"member": "interstitial Cu, at a charge of +1", "note": "A relaxation ended before it had converged.", "r2SCAN": -0.057, "HSE06": -0.043, "PBEsol": -0.056}], "agreement": {"margin": 0.01, "all methods": {"on_each_member's_sign": {"agree": 4, "disagree": 0}, "on_each_pair's_order": {"agree": 6, "disagree": 0}}, "HSE06 against r2SCAN": {"on_each_member's_sign": {"agree": 4, "disagree": 0}, "on_each_pair's_order": {"agree": 6, "disagree": 0}, "mean_difference": 0.00625, "mean_absolute_difference_as_percent_of_the_mean_size": 5.3, "mean_absolute_difference_in_changes_between_members_as_percent_of_their_mean_size": 4.0}, "PBEsol against r2SCAN": {"on_each_member's_sign": {"agree": 4, "disagree": 0}, "on_each_pair's_order": {"agree": 6, "disagree": 0}, "mean_difference": -0.00675, "mean_absolute_difference_as_percent_of_the_mean_size": 8.7, "mean_absolute_difference_in_changes_between_members_as_percent_of_their_mean_size": 12.0}}}]}